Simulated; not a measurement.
{"series": "The cleavage of fcc crystals on (1 1 1), with Pd on their sites, 1 in 4 cells", "what_changes": "the crystal", "about": "These values are gathered from the members' own records, and the series may have further members that aren't given here. A pair of members is compared in the methods that have both. The methods disagree on it if two put it in opposite orders, each by more than any stated margin, and it's otherwise too close to tell if one is within that margin. Signs are counted likewise. A percentage is null where the mean size is within the margin. Agreement between methods doesn't show that they're right.", "quantities": [{"quantity": "the change in the relaxed work of separation, in eV for each guest", "methods_and_checks": ["The work of separation is the energy to part the crystal at a cut, per unit area, and so is the sum of the two new faces' energies. The rigid one moves the two sides apart with no atom relaxed, and the traction is its slope with the opening. The relaxed work's change for each guest is the guest's energy on the new face less that in the crystal, which is the segregation energy in Rice and Wang's theory of embrittlement. A negative one weakens the crystal. The number of guests is fixed, as in a fast fracture, and every cell is neutral. r²SCAN relaxed a member in VASP 6.6.1 (a patched build), and any other functional is a single point on its structures, strained to its own lattice but for HSE06 and r²SCAN+rVV10. On the cases calculated so far, the main method missed its check against published measurements, most of them taken from abstracts or at second hand: against solutes' measured enthalpies of segregation to elements' surfaces, the sign was right in 63 of 69. The size was off by 85% (0.33 eV) at the median of 30, and typically 1.7 times the measured one, and the order was right in 87% of the pairs whose measurements differ by over 30%."], "members": [{"member": "Al", "r2SCAN": -0.09, "PBEsol": 0.0, "RPBE": -0.08, "r2SCAN+rVV10": -0.05}, {"member": "Cu", "r2SCAN": -0.14, "PBEsol": -0.09, "RPBE": -0.08, "r2SCAN+rVV10": -0.12}, {"member": "Rh", "note": "From either of two starts, a single point for PBEsol's value kept under half the moments of the state that it repeats, so it may be another magnetic state's. From either of two starts, a single point for RPBE's value kept under half the moments of the state that it repeats, so it may be another magnetic state's. r²SCAN gave the host's atoms at the faces moments of up to 0.65 μB, though the crystal isn't a magnet. It tends to overstate metals' magnetism.", "r2SCAN": -0.46, "PBEsol": -0.45, "RPBE": -0.45, "r2SCAN+rVV10": -0.47}, {"member": "Ir", "r2SCAN": -0.55, "PBEsol": -0.52, "RPBE": -0.54, "r2SCAN+rVV10": -0.57}], "agreement": {"margin": 0.03, "all methods": {"on_each_member's_sign": {"agree": 3, "disagree": 0, "too_close_to_tell": 1}, "on_each_pair's_order": {"agree": 5, "disagree": 0, "too_close_to_tell": 1}}, "PBEsol against r2SCAN": {"on_each_member's_sign": {"agree": 3, "disagree": 0, "too_close_to_tell": 1}, "on_each_pair's_order": {"agree": 6, "disagree": 0}, "mean_difference": 0.045, "mean_absolute_difference_as_percent_of_the_mean_size": 14.5, "mean_absolute_difference_in_changes_between_members_as_percent_of_their_mean_size": 15.3}, "RPBE against r2SCAN": {"on_each_member's_sign": {"agree": 4, "disagree": 0}, "on_each_pair's_order": {"agree": 5, "disagree": 0, "too_close_to_tell": 1}, "mean_difference": 0.0225, "mean_absolute_difference_as_percent_of_the_mean_size": 7.3, "mean_absolute_difference_in_changes_between_members_as_percent_of_their_mean_size": 8.8}, "r2SCAN+rVV10 against r2SCAN": {"on_each_member's_sign": {"agree": 4, "disagree": 0}, "on_each_pair's_order": {"agree": 6, "disagree": 0}, "mean_difference": 0.0075, "mean_absolute_difference_as_percent_of_the_mean_size": 7.3, "mean_absolute_difference_in_changes_between_members_as_percent_of_their_mean_size": 12.4}}}, {"quantity": "the change in the peak of the rigid traction, in per cent", "methods_and_checks": ["The work of separation is the energy to part the crystal at a cut, per unit area, and so is the sum of the two new faces' energies. The rigid one moves the two sides apart with no atom relaxed, and the traction is its slope with the opening. The relaxed work's change for each guest is the guest's energy on the new face less that in the crystal, which is the segregation energy in Rice and Wang's theory of embrittlement. A negative one weakens the crystal. The number of guests is fixed, as in a fast fracture, and every cell is neutral. r²SCAN relaxed a member in VASP 6.6.1 (a patched build), and any other functional is a single point on its structures, strained to its own lattice but for HSE06 and r²SCAN+rVV10. On the cases calculated so far, the main method missed its check against published measurements, most of them taken from abstracts or at second hand: against solutes' measured enthalpies of segregation to elements' surfaces, the sign was right in 63 of 69. The size was off by 85% (0.33 eV) at the median of 30, and typically 1.7 times the measured one, and the order was right in 87% of the pairs whose measurements differ by over 30%."], "members": [{"member": "Al", "r2SCAN": 3.1, "PBEsol": 9.0, "RPBE": 4.4, "r2SCAN+rVV10": 3.8}, {"member": "Cu", "r2SCAN": -2.5, "PBEsol": 0.1, "RPBE": 0.4, "r2SCAN+rVV10": -1.8}, {"member": "Rh", "note": "From either of two starts, a single point for PBEsol's value kept under half the moments of the state that it repeats, so it may be another magnetic state's. From either of two starts, a single point for RPBE's value kept under half the moments of the state that it repeats, so it may be another magnetic state's. r²SCAN gave the host's atoms at the faces moments of up to 0.65 μB, though the crystal isn't a magnet. It tends to overstate metals' magnetism.", "r2SCAN": -6.6, "PBEsol": -6.0, "RPBE": -7.1, "r2SCAN+rVV10": -5.9}, {"member": "Ir", "r2SCAN": -8.1, "PBEsol": -7.2, "RPBE": -8.6, "r2SCAN+rVV10": -7.7}], "agreement": {"margin": 1.0, "all methods": {"on_each_member's_sign": {"agree": 3, "disagree": 0, "too_close_to_tell": 1}, "on_each_pair's_order": {"agree": 6, "disagree": 0}}, "PBEsol against r2SCAN": {"on_each_member's_sign": {"agree": 3, "disagree": 0, "too_close_to_tell": 1}, "on_each_pair's_order": {"agree": 6, "disagree": 0}, "mean_difference": 2.5, "mean_absolute_difference_as_percent_of_the_mean_size": 49.3, "mean_absolute_difference_in_changes_between_members_as_percent_of_their_mean_size": 46.7}, "RPBE against r2SCAN": {"on_each_member's_sign": {"agree": 3, "disagree": 0, "too_close_to_tell": 1}, "on_each_pair's_order": {"agree": 6, "disagree": 0}, "mean_difference": 0.8, "mean_absolute_difference_as_percent_of_the_mean_size": 25.6, "mean_absolute_difference_in_changes_between_members_as_percent_of_their_mean_size": 31.8}, "r2SCAN+rVV10 against r2SCAN": {"on_each_member's_sign": {"agree": 4, "disagree": 0}, "on_each_pair's_order": {"agree": 6, "disagree": 0}, "mean_difference": 0.625, "mean_absolute_difference_as_percent_of_the_mean_size": 12.3, "mean_absolute_difference_in_changes_between_members_as_percent_of_their_mean_size": 2.4}}}]}